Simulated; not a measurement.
{"material": "P6₃mc CdSe(10-10) on I4₁/a BaWO₄(101)", "family": "junctions of semiconductors and insulators", "design": {"substrate": "BaWO4", "film": "CdSe", "fit": 1}, "method": "One abrupt interface between two stoichiometric slabs in vacuum, at 0 K, with the film strained to the substrate. Indices are on the axes of each space group's standard setting. Each crystal was relaxed beforehand in r²SCAN+rVV10 in VASP. The learned potential PET-MAD ranked its faces and endings, and with D3 chose the arrangement, and but for magnetic metals and some other magnets set the film's thinning and inner displacements and each slab's far face, which DFT holds as they are. r²SCAN+rVV10 in our DFT code (PAW, 480 eV, dipole correction) relaxed up to 6 Å on each side of the interface, and the same atoms of each slab alone, for up to three pairs of endings. The values are those of the pair with the highest work of separation less the cost of its two cuts, which is the potential's less what the bare slabs gain in DFT. Band edges are those of the unstrained bulk crystals in HSE06, plus any spin–orbit shift from r²SCAN in VASP, lined up by the atoms' potentials in each slab's middle, and followed to the interface along any field there.", "check_against_measurements": {"summary": "The valence offsets were compared with published measurements on 103 pairs, whatever face was measured, and the conduction offsets on 40, many of them derived from measured gaps. They were 0.91 and 0.93 eV off (root mean square). Half of the valence offsets were within 0.38 eV, but 19 missed by over 1 eV, and the worst by 3.9 eV. Sorted afterwards, those with a face that is said to be made neutral by a partly filled plane, or with a warning of a field, did no better than predicting no change, and those with a gap of over 6 eV were about 1.2 eV off. The work and the dipole are unchecked. About a fifth of the library was added after this comparison: most of its magnets, ordered alloys and semimetals, every crystal of over 24 atoms, and those with Pr, Nd or a noble gas.", "properties": {"valence offset": {"bar": "missed, with a mean error in a change of 0.92 eV, against a bar of 0.35 and 1.76 for predicting no change", "least_change_taken_as_resolved": "0.95 eV"}, "conduction offset": {"bar": "missed, with a mean error in a change of 0.70 eV, against a bar of 0.35 and 1.42 for predicting no change", "least_change_taken_as_resolved": "0.95 eV"}}}, "known_limit": "Our DFT code often warns that a k-mesh, which is shifted off Γ, lacks the crystal's symmetry. For 107 bulk crystals with that warning, the HSE06 gaps were within 0.1 eV of VASP's. Its effect on the slabs is untested.", "warnings": ["Nothing tests how far the two crystals would react in time, or whether this interface could be grown. Other faces, endings or oxygen contents can give very different values."], "substrate": {"formula": "BaWO4", "space_group": "I4_1/a", "lattice_lengths_A": [5.609, 5.609, 12.56], "face": "(101)", "cells_in_the_ending": 1, "outer_planes_before_relaxing": "BaO, O at 0.5 Å, O at 1.0 Å, WO at 1.4 Å", "on_the_relaxed_bare_face": "each element's outermost atom lies at a depth of 0.0 Å for O, 0.1 Å for Ba and 1.1 Å for W", "hse06_gap_eV": 6.22, "r2scan_rvv10_gap_without_spin_orbit_coupling_eV": 5.19, "spin_orbit_coupling_included": true, "bare_ionisation_energy_eV": 6.63, "bare_electron_affinity_eV": 0.41}, "film": {"formula": "CdSe", "space_group": "P6_3mc", "lattice_lengths_A": [4.328, 4.328, 7.049], "face": "(10-10)", "cells_in_the_ending": 1, "outer_planes_before_relaxing": "CdSe, CdSe at 1.2 Å", "on_the_relaxed_bare_face": "each element's outermost atom lies at a depth of 0.0 Å for Se and 0.9 Å for Cd", "note": "The lattice lengths are the unstrained crystal's, and the bare levels the strained film's.", "hse06_gap_eV": 1.46, "r2scan_rvv10_gap_without_spin_orbit_coupling_eV": 1.08, "spin_orbit_coupling_included": true, "bare_ionisation_energy_eV": 6.21, "bare_electron_affinity_eV": 4.75}, "fit": "4 cells of CdSe(10-10) on 3 of BaWO₄(101), with [2-42-3] along [1-3-1], in 115.7 Å² and 240 atoms; the film is strained by −2.4% and −2.8% in the plane and +2.9% along its normal", "values": {"valence_offset_eV": 2.19, "conduction_offset_eV": -2.57, "work_of_separation_J_per_m2": 0.48, "shortest_distance_across_A": 2.27, "interface_dipole_eV": 1.77, "alignment": "straddling (type I), with the lower conduction edge in CdSe and the higher valence edge in CdSe"}, "standard_errors": {}, "definitions": {"valence_offset_eV": "The film's valence edge less the substrate's.", "conduction_offset_eV": "The film's conduction edge less the substrate's.", "work_of_separation_J_per_m2": "The energy to part the interface into two relaxed slabs, with the film still strained.", "shortest_distance_across_A": "The shortest distance between an atom of the substrate and one of the film.", "interface_dipole_eV": "How far joining raises the film's levels against the substrate's, from where a common vacuum level puts them."}, "search": ["the learned potential PET-MAD, with D3's dispersion, relaxed 32 placings, and has a work of separation of 0.51 J/m² for this one", "BaWO₄ ends, before relaxing and in one cell of its face, in BaO, O at 0.5 Å, O at 1.0 Å, WO at 1.4 Å", "CdSe ends, before relaxing and in one cell of its face, in CdSe, CdSe at 1.2 Å"], "other_endings": [], "bonding": "shortest distance across 2.27 Å (Cd–O, the film's atom first); contacts within 1.17 times their covalent radii and 0.7 Å of both atoms' shortest: Cd–O 2.6 per nm² at 2.27–2.33 Å, Se–Ba 4.3 per nm² at 3.16–3.84 Å, Cd–Ba 0.9 per nm² at 3.88 Å", "structure": {"cell_A": [[8.414, 6.878, 0.0], [-8.414, 6.878, 0.0], [0.0, 0.0, 56.0]], "symbols": "Ba O O O W O O W O O O Ba Ba O O O W O O W O O O Ba Ba O O O W O O W O O O Ba Ba O O O W O O W O O O Ba Ba O O O W O O W O O O Ba Ba O O O W O O W O O O Ba Ba O O O W O O W O O O Ba Ba O O O W O O W O O O Ba Ba O O O W O O W O O O Ba Ba O O O W O O W O O O Ba Ba O O O W O O W O O O Ba Ba O O O W O O W O O O Ba Cd Se Cd Se Cd Se Cd Se Cd Se Cd Se Cd Se Cd Se Cd Se Cd Se Cd Se Cd Se Cd Se Cd Se Cd Se Cd Se Cd Se Cd Se Cd Se Cd Se Cd Se Cd Se Cd Se Cd Se Cd Se Cd Se Cd Se Cd Se Cd Se Cd Se Cd Se Cd Se Cd Se Cd Se Cd Se Cd Se Cd Se Cd Se Cd Se Cd Se Cd Se Cd Se Cd Se Cd Se Cd Se Cd Se Cd Se Cd Se", "substrate_atoms": 144, "positions_from_the_learned_potential_A": [[0.08, 8.66, 6.96], [-3.87, 6.6, 6.85], [0.62, 11.16, 7.18], [3.47, 9.98, 7.74], [0.04, 12.64, 7.95], [-1.36, 6.87, 8.22], [1.47, 8.56, 9.15], [2.8, 9.73, 9.36], [-3.53, 5.41, 9.53], [2.1, 11.19, 10.11], [-1.5, 9.12, 10.41], [0.0, 6.86, 10.62], [0.0, 10.91, 11.91], [1.51, 8.66, 12.13], [-7.7, 6.6, 12.41], [-4.89, 5.56, 12.88], [2.8, 8.04, 13.19], [-1.51, 9.24, 13.44], [1.51, 10.84, 14.22], [-5.61, 5.17, 14.47], [2.09, 7.65, 14.78], [-6.33, 6.61, 15.24], [-4.31, 4.55, 15.53], [0.0, 9.18, 15.75], [0.0, 13.19, 17.03], [1.51, 10.95, 17.25], [3.52, 8.88, 17.54], [0.72, 7.84, 18.0], [2.8, 10.33, 18.31], [-4.31, 4.65, 18.56], [-6.9, 6.25, 19.34], [0.0, 7.46, 19.59], [2.09, 9.94, 19.9], [-0.72, 8.9, 20.37], [-4.31, 6.84, 20.65], [0.0, 11.47, 20.87], [2.83, 8.64, 22.18], [-6.94, 6.37, 22.42], [-4.9, 4.32, 22.63], [0.74, 10.01, 23.31], [-5.6, 5.75, 23.43], [1.26, 7.01, 23.67], [-1.57, 8.67, 24.48], [-0.22, 9.79, 24.8], [-6.29, 5.39, 25.02], [-0.89, 11.33, 25.31], [0.67, 9.09, 26.22], [-2.82, 6.82, 25.91], [-5.53, 8.66, 6.96], [7.35, 6.6, 6.85], [3.43, 4.28, 7.18], [-2.14, 9.98, 7.74], [2.85, 5.77, 7.95], [-6.97, 6.87, 8.22], [-4.14, 8.56, 9.15], [-2.81, 9.73, 9.36], [-0.73, 12.29, 9.53], [4.91, 4.32, 10.11], [1.31, 2.25, 10.41], [-5.6, 6.86, 10.62], [2.8, 4.03, 11.91], [-4.1, 8.66, 12.13], [3.52, 6.6, 12.41], [6.33, 5.56, 12.88], [-2.8, 8.04, 13.19], [1.3, 2.37, 13.44], [4.31, 3.97, 14.22], [5.61, 5.17, 14.47], [-3.52, 7.65, 14.78], [4.89, 6.61, 15.24], [-1.51, 11.43, 15.53], [2.8, 2.3, 15.75], [2.8, 6.31, 17.03], [4.31, 4.07, 17.25], [-2.09, 8.88, 17.54], [-4.89, 7.84, 18.0], [-2.8, 10.33, 18.31], [-1.51, 11.53, 18.56], [4.31, 6.25, 19.34], [-5.61, 7.46, 19.59], [-3.52, 9.94, 19.9], [2.09, 2.02, 20.37], [6.9, 6.84, 20.65], [2.8, 4.59, 20.87], [-2.84, 8.64, 22.12], [4.3, 6.41, 22.33], [-2.12, 11.24, 22.65], [3.55, 3.22, 23.29], [5.55, 5.79, 23.45], [-4.31, 6.96, 23.7], [1.43, 1.79, 24.56], [2.77, 2.93, 24.86], [4.72, 5.45, 24.96], [2.03, 4.39, 25.5], [-4.57, 9.07, 26.13], [0.03, 13.7, 25.82], [5.69, 8.66, 6.96], [1.74, 6.6, 6.85], [-2.18, 4.28, 7.18], [0.66, 3.11, 7.74], [-2.76, 5.77, 7.95], [4.25, 6.87, 8.22], [-1.34, 1.68, 9.15], [-0.0, 2.86, 9.36], [2.08, 5.41, 9.53], [-0.7, 4.32, 10.11], [4.11, 9.12, 10.41], [5.61, 6.86, 10.62], [-2.8, 4.03, 11.91], [-1.3, 1.78, 12.13], [-2.09, 6.6, 12.41], [0.72, 5.56, 12.88], [0.0, 1.16, 13.19], [4.1, 9.24, 13.44], [-1.3, 3.97, 14.22], [0.0, 5.17, 14.47], [-0.72, 0.78, 14.78], [-0.72, 6.61, 15.24], [1.3, 4.55, 15.53], [-2.8, 2.3, 15.75], [-2.8, 6.31, 17.03], [-1.3, 4.07, 17.25], [0.72, 2.01, 17.54], [6.33, 7.84, 18.0], [0.0, 3.45, 18.31], [1.3, 4.65, 18.56], [-1.3, 6.25, 19.34], [5.61, 7.46, 19.59], [-0.72, 3.06, 19.9], [4.89, 8.9, 20.37], [1.3, 6.84, 20.65], [-2.8, 4.59, 20.87], [-0.02, 1.74, 22.15], [-1.31, 6.41, 22.29], [0.69, 4.33, 22.58], [-2.09, 3.12, 23.27], [-0.02, 5.79, 23.34], [6.81, 7.04, 23.76], [4.27, 8.58, 24.75], [-2.75, 2.82, 24.89], [-0.77, 5.43, 24.89], [-3.4, 4.31, 25.52], [-1.51, 2.23, 26.1], [2.55, 6.92, 25.94], [3.85, 6.66, 48.23], [3.85, 8.99, 49.15], [-2.46, 2.69, 47.71], [-2.46, 5.36, 47.47], [1.75, 6.2, 44.96], [1.75, 8.82, 45.12], [3.85, 9.58, 43.73], [-4.56, 5.33, 43.69], [3.85, 6.14, 41.18], [3.85, 8.77, 41.22], [-2.46, 2.7, 39.87], [-2.46, 5.33, 39.83], [1.75, 6.14, 37.32], [1.75, 8.77, 37.36], [3.85, 9.58, 36.01], [-4.56, 5.33, 35.97], [3.85, 6.14, 33.46], [3.85, 8.77, 33.5], [-2.44, 2.68, 32.16], [-2.45, 5.31, 32.15], [1.73, 5.84, 29.72], [1.83, 8.59, 29.7], [3.87, 10.01, 29.06], [-4.6, 5.55, 28.36], [8.06, 6.66, 48.23], [-0.36, 2.11, 49.15], [1.75, 2.69, 47.71], [1.75, 5.36, 47.47], [5.96, 6.2, 44.96], [5.95, 8.82, 45.12], [-0.35, 2.7, 43.73], [-0.36, 5.33, 43.69], [-0.36, 13.02, 41.18], [-0.35, 1.89, 41.22], [1.75, 2.7, 39.87], [1.75, 5.33, 39.83], [5.95, 6.14, 37.32], [5.96, 8.77, 37.36], [-0.35, 2.7, 36.01], [-0.36, 5.33, 35.97], [-0.36, 13.02, 33.46], [-0.35, 1.89, 33.5], [1.74, 2.58, 32.03], [1.74, 5.22, 32.22], [5.92, 6.08, 29.76], [6.05, 8.77, 29.65], [-0.66, 3.12, 28.02], [-0.34, 5.66, 28.1], [-0.35, 6.66, 48.23], [-0.36, 8.99, 49.15], [1.75, 9.57, 47.71], [1.75, 12.24, 47.47], [-2.46, 6.2, 44.96], [-2.46, 8.82, 45.12], [-0.35, 9.58, 43.73], [-0.36, 12.2, 43.69], [-0.36, 6.14, 41.18], [-0.35, 8.77, 41.22], [1.75, 9.58, 39.87], [1.75, 12.2, 39.83], [-2.46, 6.14, 37.32], [-2.46, 8.77, 37.36], [-0.35, 9.58, 36.01], [-0.36, 12.2, 35.97], [-0.36, 6.14, 33.46], [-0.35, 8.77, 33.5], [1.73, 9.56, 32.15], [1.76, 12.19, 32.17], [-2.39, 6.15, 29.69], [-2.38, 8.8, 29.47], [-0.11, 9.67, 28.33], [-0.33, 12.21, 28.56], [-4.56, 6.66, 48.23], [-4.56, 8.99, 49.15], [-2.46, 9.57, 47.71], [5.96, 5.36, 47.47], [-6.66, 6.2, 44.96], [1.75, 1.95, 45.12], [-4.56, 9.58, 43.73], [3.85, 5.33, 43.69], [-4.56, 6.14, 41.18], [-4.56, 8.77, 41.22], [-2.46, 9.58, 39.87], [5.95, 5.33, 39.83], [-6.67, 6.14, 37.32], [1.75, 1.89, 37.36], [-4.56, 9.58, 36.01], [3.85, 5.33, 35.97], [-4.56, 6.14, 33.46], [-4.56, 8.77, 33.5], [-2.46, 9.49, 32.05], [5.95, 5.25, 32.23], [-6.67, 6.32, 29.75], [1.54, 2.06, 29.4], [-4.58, 9.68, 28.32], [3.89, 5.38, 28.37]], "relaxed_positions_A": [[0.08, 8.66, 6.96], [-3.87, 6.6, 6.85], [0.62, 11.16, 7.18], [3.47, 9.98, 7.74], [0.04, 12.64, 7.95], [-1.36, 6.87, 8.22], [1.47, 8.56, 9.15], [2.8, 9.73, 9.36], [-3.53, 5.41, 9.53], [2.1, 11.19, 10.11], [-1.5, 9.12, 10.41], [0.0, 6.86, 10.62], [0.0, 10.91, 11.91], [1.51, 8.66, 12.13], [-7.7, 6.6, 12.41], [-4.89, 5.56, 12.88], [2.8, 8.04, 13.19], [-1.51, 9.24, 13.44], [1.51, 10.84, 14.22], [-5.61, 5.17, 14.47], [2.09, 7.65, 14.78], [-6.33, 6.61, 15.24], [-4.31, 4.55, 15.53], [0.0, 9.18, 15.75], [0.0, 13.19, 17.03], [1.51, 10.95, 17.25], [3.52, 8.88, 17.54], [0.72, 7.84, 18.0], [2.8, 10.33, 18.31], [-4.31, 4.65, 18.56], [-6.9, 6.25, 19.34], [0.0, 7.46, 19.59], [2.09, 9.94, 19.9], [-0.72, 8.9, 20.37], [-4.31, 6.84, 20.65], [0.0, 11.47, 20.87], [2.83, 8.64, 22.17], [-6.93, 6.38, 22.4], [-4.9, 4.32, 22.63], [0.74, 10.02, 23.27], [-5.61, 5.75, 23.43], [1.24, 7.02, 23.66], [-1.55, 8.67, 24.47], [-0.2, 9.81, 24.77], [-6.33, 5.37, 24.99], [-0.9, 11.34, 25.26], [0.7, 9.12, 26.19], [-2.83, 6.85, 25.89], [-5.53, 8.66, 6.96], [7.35, 6.6, 6.85], [3.43, 4.28, 7.18], [-2.14, 9.98, 7.74], [2.85, 5.77, 7.95], [-6.97, 6.87, 8.22], [-4.14, 8.56, 9.15], [-2.81, 9.73, 9.36], [-0.73, 12.29, 9.53], [4.91, 4.32, 10.11], [1.31, 2.25, 10.41], [-5.6, 6.86, 10.62], [2.8, 4.03, 11.91], [-4.1, 8.66, 12.13], [3.52, 6.6, 12.41], [6.33, 5.56, 12.88], [-2.8, 8.04, 13.19], [1.3, 2.37, 13.44], [4.31, 3.97, 14.22], [5.61, 5.17, 14.47], [-3.52, 7.65, 14.78], [4.89, 6.61, 15.24], [-1.51, 11.43, 15.53], [2.8, 2.3, 15.75], [2.8, 6.31, 17.03], [4.31, 4.07, 17.25], [-2.09, 8.88, 17.54], [-4.89, 7.84, 18.0], [-2.8, 10.33, 18.31], [-1.51, 11.53, 18.56], [4.31, 6.25, 19.34], [-5.61, 7.46, 19.59], [-3.52, 9.94, 19.9], [2.09, 2.02, 20.37], [6.9, 6.84, 20.65], [2.8, 4.59, 20.87], [-2.85, 8.64, 22.12], [4.3, 6.42, 22.32], [-2.13, 11.23, 22.62], [3.54, 3.21, 23.24], [5.55, 5.78, 23.42], [-4.33, 6.97, 23.71], [1.43, 1.77, 24.54], [2.76, 2.92, 24.82], [4.72, 5.43, 24.93], [2.02, 4.39, 25.44], [-4.56, 9.08, 26.09], [-0.0, 13.72, 25.78], [5.69, 8.66, 6.96], [1.74, 6.6, 6.85], [-2.18, 4.28, 7.18], [0.66, 3.11, 7.74], [-2.76, 5.77, 7.95], [4.25, 6.87, 8.22], [-1.34, 1.68, 9.15], [-0.0, 2.86, 9.36], [2.08, 5.41, 9.53], [-0.7, 4.32, 10.11], [4.11, 9.12, 10.41], [5.61, 6.86, 10.62], [-2.8, 4.03, 11.91], [-1.3, 1.78, 12.13], [-2.09, 6.6, 12.41], [0.72, 5.56, 12.88], [0.0, 1.16, 13.19], [4.1, 9.24, 13.44], [-1.3, 3.97, 14.22], [0.0, 5.17, 14.47], [-0.72, 0.78, 14.78], [-0.72, 6.61, 15.24], [1.3, 4.55, 15.53], [-2.8, 2.3, 15.75], [-2.8, 6.31, 17.03], [-1.3, 4.07, 17.25], [0.72, 2.01, 17.54], [6.33, 7.84, 18.0], [0.0, 3.45, 18.31], [1.3, 4.65, 18.56], [-1.3, 6.25, 19.34], [5.61, 7.46, 19.59], [-0.72, 3.06, 19.9], [4.89, 8.9, 20.37], [1.3, 6.84, 20.65], [-2.8, 4.59, 20.87], [-0.01, 1.74, 22.15], [-1.31, 6.42, 22.26], [0.69, 4.33, 22.57], [-2.09, 3.13, 23.22], [-0.03, 5.79, 23.33], [6.81, 7.04, 23.73], [4.29, 8.59, 24.73], [-2.75, 2.85, 24.86], [-0.8, 5.42, 24.86], [-3.43, 4.35, 25.44], [-1.5, 2.28, 26.07], [2.57, 6.91, 25.9], [3.86, 6.65, 48.22], [3.85, 8.99, 49.14], [-2.46, 2.69, 47.69], [-2.45, 5.36, 47.46], [1.75, 6.2, 44.95], [1.75, 8.82, 45.11], [3.86, 9.58, 43.72], [-4.56, 5.32, 43.67], [3.85, 6.14, 41.16], [3.86, 8.76, 41.21], [-2.45, 2.7, 39.86], [-2.46, 5.32, 39.82], [1.75, 6.14, 37.3], [1.75, 8.76, 37.35], [3.86, 9.58, 36.0], [-4.56, 5.32, 35.96], [3.85, 6.14, 33.45], [3.86, 8.76, 33.49], [-2.44, 2.67, 32.14], [-2.45, 5.3, 32.14], [1.74, 5.85, 29.69], [1.84, 8.59, 29.7], [3.88, 10.0, 29.02], [-4.59, 5.54, 28.35], [8.06, 6.65, 48.22], [-0.35, 2.11, 49.14], [1.75, 2.69, 47.69], [1.75, 5.36, 47.46], [5.96, 6.2, 44.95], [5.96, 8.82, 45.11], [-0.35, 2.7, 43.72], [-0.35, 5.32, 43.67], [-0.35, 13.01, 41.16], [-0.35, 1.89, 41.21], [1.75, 2.7, 39.86], [1.75, 5.32, 39.82], [5.96, 6.14, 37.3], [5.96, 8.76, 37.35], [-0.35, 2.7, 36.0], [-0.35, 5.32, 35.96], [-0.35, 13.01, 33.45], [-0.35, 1.89, 33.49], [1.74, 2.59, 32.02], [1.74, 5.22, 32.2], [5.94, 6.09, 29.74], [6.06, 8.77, 29.61], [-0.63, 3.13, 28.0], [-0.33, 5.68, 28.09], [-0.35, 6.65, 48.22], [-0.35, 8.99, 49.14], [1.75, 9.56, 47.69], [1.75, 12.24, 47.46], [-2.45, 6.2, 44.95], [-2.46, 8.82, 45.11], [-0.35, 9.58, 43.72], [-0.35, 12.2, 43.67], [-0.35, 6.14, 41.16], [-0.35, 8.76, 41.21], [1.75, 9.58, 39.86], [1.75, 12.2, 39.82], [-2.46, 6.14, 37.3], [-2.45, 8.76, 37.35], [-0.35, 9.58, 36.0], [-0.35, 12.2, 35.96], [-0.35, 6.14, 33.45], [-0.35, 8.76, 33.49], [1.74, 9.57, 32.15], [1.76, 12.2, 32.15], [-2.39, 6.15, 29.68], [-2.38, 8.8, 29.45], [-0.09, 9.65, 28.31], [-0.33, 12.2, 28.53], [-4.56, 6.65, 48.22], [-4.56, 8.99, 49.14], [-2.46, 9.56, 47.69], [5.96, 5.36, 47.46], [-6.66, 6.2, 44.95], [1.75, 1.94, 45.11], [-4.56, 9.58, 43.72], [3.85, 5.32, 43.67], [-4.56, 6.14, 41.16], [-4.56, 8.76, 41.21], [-2.45, 9.58, 39.86], [5.96, 5.32, 39.82], [-6.66, 6.14, 37.3], [1.75, 1.89, 37.35], [-4.56, 9.58, 36.0], [3.85, 5.32, 35.96], [-4.56, 6.14, 33.45], [-4.56, 8.76, 33.49], [-2.45, 9.5, 32.04], [5.95, 5.25, 32.21], [-6.67, 6.32, 29.72], [1.55, 2.06, 29.37], [-4.57, 9.69, 28.27], [3.9, 5.39, 28.35]], "largest_force_eV_per_A": 0.027}, "run_times": ["structure search with the learned potential PET-MAD and D3 (240 atoms): 619 s on 16 vCPUs (AMD EPYC).", "r²SCAN+rVV10 potentials and edges of a bulk crystal in our DFT code, 2 runs (4 to 12 atoms): 6 s each on 16 vCPUs (AMD EPYC).", "HSE06 band edges of a bulk crystal in our DFT code, 2 runs (4 to 12 atoms): 25 to 26 s each on 16 vCPUs (Intel Xeon).", "r²SCAN+rVV10 relaxation of a slab in our DFT code, 3 runs (96 to 240 atoms): 107 to 2,430 s each on 16 vCPUs (AMD EPYC, Intel Xeon).", "r²SCAN+rVV10 single point of a slab in our DFT code, 3 runs (96 to 240 atoms): 61 to 558 s each on 16 vCPUs (AMD EPYC, Intel Xeon)."]}